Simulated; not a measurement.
{"series": "The ideal strength of C11b crystals in shear on (0 0 1) along [1 1 0]", "what_changes": "the crystal", "about": "These values are gathered from the members' own records, and the series may have further members that aren't given here. A pair of members is compared in the methods that have both. The methods disagree on it if two put it in opposite orders, each by more than any stated margin, and it's otherwise too close to tell if one is within that margin. Signs are counted likewise. A percentage is null where the mean size is within the margin. Agreement between methods doesn't show that they're right.", "quantities": [{"quantity": "the peak stress, in GPa", "methods_and_checks": ["The ideal strength is the first peak of the true stress against the engineering strain, along a path that keeps the cell's periodicity and the symmetry that the load leaves. It is an upper bound for a crystal with no defects, and real ones usually fail far below it. Each functional followed its own path in VASP 6.6.1 (a patched build). On the cases calculated so far, the main method missed its check against published measurements, most of them taken from abstracts or at second hand: a crystal's lowest limit in shear differed from the stress at an indenter's first pop-in by 38% (1.9 GPa) at the median of 22 crystals, and was the higher in 12, and the order was right in 83% of the pairs whose measurements differ by over 30%."], "members": [{"member": "C11b MoSi2", "r2SCAN": 36.5, "PBEsol": 35.3, "RPBE": 32.1}, {"member": "C11b WSi2", "r2SCAN": 39.5, "PBEsol": 37.3, "RPBE": 34.1}], "agreement": {"margin": 0.2, "all methods": {"on_each_member's_sign": {"agree": 2, "disagree": 0}, "on_each_pair's_order": {"agree": 1, "disagree": 0}}, "PBEsol against r2SCAN": {"on_each_member's_sign": {"agree": 2, "disagree": 0}, "on_each_pair's_order": {"agree": 1, "disagree": 0}, "mean_difference": -1.7, "mean_absolute_difference_as_percent_of_the_mean_size": 4.5, "mean_absolute_difference_in_changes_between_members_as_percent_of_their_mean_size": 33.3}, "RPBE against r2SCAN": {"on_each_member's_sign": {"agree": 2, "disagree": 0}, "on_each_pair's_order": {"agree": 1, "disagree": 0}, "mean_difference": -4.9, "mean_absolute_difference_as_percent_of_the_mean_size": 12.9, "mean_absolute_difference_in_changes_between_members_as_percent_of_their_mean_size": 33.3}}}, {"quantity": "the strain at the peak, in per cent", "methods_and_checks": ["The ideal strength is the first peak of the true stress against the engineering strain, along a path that keeps the cell's periodicity and the symmetry that the load leaves. It is an upper bound for a crystal with no defects, and real ones usually fail far below it. Each functional followed its own path in VASP 6.6.1 (a patched build). On the cases calculated so far, the main method missed its check against published measurements, most of them taken from abstracts or at second hand: a crystal's lowest limit in shear differed from the stress at an indenter's first pop-in by 38% (1.9 GPa) at the median of 22 crystals, and was the higher in 12, and the order was right in 83% of the pairs whose measurements differ by over 30%."], "members": [{"member": "C11b MoSi2", "r2SCAN": 24.5, "PBEsol": 24.5, "RPBE": 24.5}, {"member": "C11b WSi2", "r2SCAN": 28.0, "PBEsol": 28.0, "RPBE": 28.0}], "agreement": {"margin": 2.0, "all methods": {"on_each_member's_sign": {"agree": 2, "disagree": 0}, "on_each_pair's_order": {"agree": 1, "disagree": 0}}, "PBEsol against r2SCAN": {"on_each_member's_sign": {"agree": 2, "disagree": 0}, "on_each_pair's_order": {"agree": 1, "disagree": 0}, "mean_difference": 0.0, "mean_absolute_difference_as_percent_of_the_mean_size": 0.0, "mean_absolute_difference_in_changes_between_members_as_percent_of_their_mean_size": 0.0}, "RPBE against r2SCAN": {"on_each_member's_sign": {"agree": 2, "disagree": 0}, "on_each_pair's_order": {"agree": 1, "disagree": 0}, "mean_difference": 0.0, "mean_absolute_difference_as_percent_of_the_mean_size": 0.0, "mean_absolute_difference_in_changes_between_members_as_percent_of_their_mean_size": 0.0}}}]}